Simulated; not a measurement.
{"material": "P4/mmm FePt(001) on Fd-3m ZnCr₂O₄(100)", "family": "metals on semiconductors and insulators", "design": {"substrate": "ZnCr2O4", "film": "FePt", "fit": 1}, "method": "One abrupt interface between two stoichiometric slabs in vacuum, at 0 K, with the film strained to the substrate. Indices are on the axes of each space group's standard setting. Each crystal was relaxed beforehand in r²SCAN+rVV10 in VASP. The learned potential PET-MAD ranked its faces and endings, and with D3 chose the arrangement, and but for magnetic metals and some other magnets set the film's thinning and inner displacements and each slab's far face, which DFT holds as they are. r²SCAN+rVV10 in our DFT code (PAW, 480 eV, dipole correction) relaxed up to 6 Å on each side of the interface, and the same atoms of each slab alone, for up to three pairs of endings. The values are those of the pair with the highest work of separation less the cost of its two cuts, which is the potential's less what the bare slabs gain in DFT. Band edges are those of the unstrained bulk crystals in HSE06, plus any spin–orbit shift from r²SCAN in VASP, lined up by the atoms' potentials in each slab's middle, and followed to the interface along any field there.", "check_against_measurements": {"summary": "The barriers were compared with published measurements on 249 pairs, whatever face was measured and with a pair's two barriers related by its measured gap, and were 0.45 eV off for electrons and 0.53 for holes (root mean square), with the largest misses on wide gaps. Their differences between two substrates under one metal beat predicting none, though for electrons only narrowly without the gaps of over 5 eV, but those between two metals on one substrate didn't: they were 0.44 eV off against 0.38, though 70% of those measured at 0.2 eV or more had the right sign. The works were compared with those of 62 pairs, mostly from liquid drops on ceramics or glass and then raised by 28% (the median by which the solid metals' calculated surface energies exceed their liquids' measured surface tensions), and were 0.76 J/m² too high on average, most of all on nitrides, SiC and diamond, and their differences were worse than predicting none (1.04 against 0.54 J/m²). The dipole is unchecked. Where two metals' barriers were calculated to differ by 0.65 eV or more, the measured difference was typically a third of that, so a ranking of metals is the calculation's, and may not hold in real contacts. The 25 electron barriers that were calculated at 0.6 eV or less, with 1.5 eV or more for holes, were 0.5 eV too low on average. About a fifth of the library was added after this comparison: most of its magnets, ordered alloys and semimetals, every crystal of over 24 atoms, and those with Pr, Nd or a noble gas. Eleven electron barriers with those metals, seven of them Cr's, were then 0.77 eV off, or 0.43 without Cr on BN, which was 2.2 eV too low. Three more were stopped unfinished.", "properties": {"electron barrier": {"bar": "missed, with an error in a change of substrate of 0.63 eV, against a bar of 0.40 and 1.31 for predicting no change", "least_change_taken_as_resolved": "0.65 eV"}, "hole barrier": {"bar": "missed, with an error in a change of substrate of 0.80 eV, against a bar of 0.40 and 1.71 for predicting no change", "least_change_taken_as_resolved": "0.8 eV"}}, "failed": {"a barrier's change between two metals on one substrate": "an error of 0.44 eV, against a bar of 0.40 and 0.38 for predicting no change", "work of separation": "an error in a change of 1.04 J/m², against a bar of 0.45 and 0.54 for predicting no change"}}, "known_limit": "Against measurements of liquid metals on crystals with a gap, this method's works of separation did worse than predicting no change. They are those of ideal, clean faces, and can be many times the measured ones, above all on diamond, SiC and nitrides.", "warnings": ["HSE06 can miss a magnet's gap by over 1 eV. It makes those of iron(III)'s and chromium(III)'s oxides too wide, and those of manganese(II)'s compounds too narrow.", "Only one relative direction of the two magnets' spins was tried.", "Nothing tests how far the two crystals would react in time, or whether this interface could be grown. Other faces, endings or oxygen contents can give very different values."], "caution": "Some of these results are doubtful; see the notes after them.", "substrate": {"formula": "ZnCr2O4", "space_group": "Fd-3m", "lattice_lengths_A": [8.343, 8.343, 8.243], "face": "(100)", "cells_in_the_ending": 1, "outer_planes_before_relaxing": "CrO₂, Zn at 1.1 Å, Cr₂O₄ at 2.2 Å (the cut goes through a plane of Cr₂O₄, and leaves it partly filled, with CrO₂)", "on_the_relaxed_bare_face": "each element's outermost atom lies at a depth of 0.0 Å for O, 0.5 Å for Cr and 1.4 Å for Zn", "space_group_note": "The group is that without the spins. The cell was relaxed in a magnetic order of lower symmetry.", "hse06_gap_eV": 4.26, "r2scan_rvv10_gap_without_spin_orbit_coupling_eV": 2.34, "spin_orbit_coupling_included": false, "bare_ionisation_energy_eV": 7.64, "bare_electron_affinity_eV": 3.39}, "film": {"formula": "FePt", "space_group": "P4/mmm", "lattice_lengths_A": [2.727, 2.727, 3.709], "face": "(001)", "cells_in_the_ending": 1, "outer_planes_before_relaxing": "Fe, Pt at 1.9 Å", "on_the_relaxed_bare_face": "each element's outermost atom lies at a depth of 0.0 Å for Fe and 1.9 Å for Pt", "note": "The lattice lengths are the unstrained crystal's, and the bare levels the strained film's.", "bare_work_function_eV": 4.7}, "fit": "5 cells of FePt(001) on 1 of ZnCr₂O₄(100), with [120] along [011], in 34.4 Å² and 103 atoms; the film is strained by −3.3% and −4.4% in the plane and +4.2% along its normal", "values": {"electron_barrier_eV": 2.24, "hole_barrier_eV": 2.02, "work_of_separation_J_per_m2": 3.39, "shortest_distance_across_A": 1.89, "interface_dipole_eV": -0.93}, "standard_errors": {}, "definitions": {"electron_barrier_eV": "The substrate's conduction edge less the Fermi level.", "hole_barrier_eV": "The Fermi level less the substrate's valence edge.", "work_of_separation_J_per_m2": "The energy to part the interface into two relaxed slabs, with the film still strained.", "shortest_distance_across_A": "The shortest distance between an atom of the substrate and one of the film.", "interface_dipole_eV": "How far joining raises the film's levels against the substrate's, from where a common vacuum level puts them."}, "search": ["the learned potential PET-MAD, with D3's dispersion, relaxed 64 placings of 4 pairs of endings, and has a work of separation of 4.50 J/m² for this one", "ZnCr₂O₄ ends, before relaxing and in one cell of its face, in CrO₂, Zn at 1.1 Å, Cr₂O₄ at 2.2 Å (the cut goes through a plane of Cr₂O₄, and leaves it partly filled, with CrO₂)", "FePt ends, before relaxing and in one cell of its face, in Fe, Pt at 1.9 Å", "the potential has no spin, and was given Ga in place of Cr and Cr in place of Fe", "in the search, ferromagnetic FePt kept its bulk's structure throughout"], "other_endings": ["in the same DFT with ZnCr₂O₄ ending in another arrangement of the same planes, which ranks 0.36 J/m² behind: electron barrier 1.93 eV, hole barrier 2.32 eV, dipole −0.74 eV and work of separation 3.05 J/m², with a bare ionisation energy of 7.76 eV for ZnCr₂O₄ and Fe–O nearest across (its joined cell's furthest atom, of O, moved 2.95 Å; less sure, for a field in a slab, states deep in a bare slab's gap, a rearranged joined cell, a rearranged bare slab, the start of a reaction or of mixing and an unsettled relaxation)"], "bonding": "shortest distance across 1.89 Å (Fe–O, the film's atom first); contacts within 1.17 times their covalent radii and 0.7 Å of both atoms' shortest: Fe–O 17.4 per nm² at 1.89–2.26 Å, Fe–Cr 8.7 per nm² at 2.45–2.73 Å, Fe–Zn 5.8 per nm² at 2.57 Å", "magnetism": ["bulk ZnCr₂O₄ is antiferromagnetic, with 2.8 µB on Cr, which came lowest from 2 collinear starts in VASP's r²SCAN before it was relaxed, by 16 meV for each magnetic atom; longer and non-collinear orders weren't tried, and the real crystal's may differ", "in our DFT code's spheres, which differ from VASP's, its magnetic atoms nearest the interface have 2.9 µB on Cr, against 2.0 µB on Cr at the bare face; inside the slab they have 2.4 µB on Cr", "ZnCr₂O₄'s cells are counted as magnetic ones, and its slab's moments needn't cancel", "ZnCr₂O₄'s edges leave out spin–orbit coupling", "with spins started as in the bulk, the joined cell has 68.2 µB, and its parts 68.6"], "moments_of_the_structures_atoms_bohr_magnetons": [-0.09, 2.05, -0.08, 0.0, 0.02, 0.01, 2.28, -2.29, 0.01, 0.01, 0.0, 0.01, 0.01, 2.36, -2.37, -0.0, 0.01, 0.0, -0.01, 0.01, 2.4, -2.4, -0.01, 0.01, -0.0, -0.01, 0.01, 2.4, -2.4, -0.01, 0.01, 0.0, -0.01, 0.01, 2.4, -2.4, -0.01, 0.01, 0.0, -0.01, 0.01, 2.38, -2.38, -0.01, 0.01, -0.0, -0.01, 0.01, 2.39, -2.39, -0.0, 0.0, -0.01, -0.01, 0.0, 2.42, -2.24, -0.02, -0.01, -0.0, 0.17, -2.88, 0.21, 0.32, 3.25, 0.34, 3.17, 0.35, 3.16, 0.37, 3.05, 0.32, 3.25, 0.35, 3.16, 0.34, 3.16, 0.3, 3.03, 0.32, 3.25, 0.34, 3.17, 0.34, 3.17, 0.34, 3.09, 0.32, 3.25, 0.34, 3.17, 0.34, 3.17, 0.32, 3.05, 0.32, 3.25, 0.34, 3.17, 0.35, 3.17, 0.36, 2.96], "structure": {"cell_A": [[5.864, 0.0, 0.0], [-0.07, 5.864, 0.0], [0.0, 0.0, 48.0]], "symbols": "O Cr O Zn O O Cr Cr O O Zn O O Cr Cr O O Zn O O Cr Cr O O Zn O O Cr Cr O O Zn O O Cr Cr O O Zn O O Cr Cr O O Zn O O Cr Cr O O Zn O O Cr Cr O O Zn O Cr O Pt Fe Pt Fe Pt Fe Pt Fe Pt Fe Pt Fe Pt Fe Pt Fe Pt Fe Pt Fe Pt Fe Pt Fe Pt Fe Pt Fe Pt Fe Pt Fe Pt Fe Pt Fe Pt Fe Pt Fe", "substrate_atoms": 63, "positions_from_the_learned_potential_A": [[0.39, 0.13, 7.11], [1.27, 1.53, 7.58], [2.29, 2.94, 7.51], [-0.01, 4.92, 8.59], [4.16, 1.53, 9.44], [1.53, 1.42, 9.52], [2.96, 0.13, 9.76], [2.9, 3.0, 9.32], [1.58, 4.51, 9.67], [4.21, 4.5, 9.54], [5.73, 1.48, 10.6], [2.9, 3.09, 11.48], [2.9, 5.74, 11.64], [4.35, 4.37, 11.64], [1.43, 4.39, 11.64], [5.79, 5.72, 11.73], [5.82, 3.07, 11.73], [2.92, 1.55, 12.68], [1.29, 4.42, 13.62], [4.47, 4.38, 13.62], [-0.04, 2.93, 13.72], [-0.0, 0.0, 13.72], [4.5, 1.45, 13.82], [1.33, 1.48, 13.82], [2.88, 4.4, 14.76], [5.85, 0.12, 15.71], [-0.02, 2.81, 15.71], [1.45, 1.47, 15.81], [4.38, 1.47, 15.81], [2.92, 2.81, 15.91], [2.91, 0.12, 15.91], [-0.05, 4.4, 16.85], [4.26, 1.48, 17.79], [1.57, 1.45, 17.79], [2.93, 0.0, 17.89], [2.9, 2.93, 17.89], [1.54, 4.38, 17.99], [4.22, 4.42, 17.99], [-0.02, 1.47, 18.93], [2.88, 3.05, 19.88], [2.88, 5.74, 19.88], [4.35, 4.4, 19.98], [1.41, 4.4, 19.98], [-0.05, 5.74, 20.08], [5.81, 3.05, 20.08], [2.92, 1.46, 21.01], [1.24, 4.4, 21.96], [4.52, 4.39, 21.95], [5.82, 2.9, 22.06], [0.01, 0.03, 22.06], [4.49, 1.45, 22.21], [1.33, 1.49, 22.21], [2.88, 4.4, 22.88], [0.01, 0.15, 24.08], [5.82, 2.78, 24.08], [1.47, 1.51, 24.22], [4.35, 1.42, 24.22], [2.93, 2.87, 24.23], [2.9, 0.06, 24.23], [-0.05, 4.4, 25.22], [1.54, 1.78, 26.28], [2.89, 4.39, 25.58], [4.29, 1.15, 26.28], [5.24, 3.22, 40.89], [1.13, 3.8, 38.96], [5.24, 3.22, 37.02], [1.13, 3.8, 35.09], [5.24, 3.22, 33.16], [1.13, 3.8, 31.22], [5.24, 3.22, 29.29], [1.13, 3.8, 27.36], [2.88, 4.39, 40.89], [4.63, 4.97, 38.96], [2.88, 4.39, 37.02], [4.63, 4.97, 35.09], [2.88, 4.39, 33.16], [4.63, 4.97, 31.22], [2.88, 4.39, 29.29], [4.63, 4.97, 27.36], [4.1, 0.87, 40.89], [-0.02, 1.46, 38.96], [4.1, 0.87, 37.02], [-0.02, 1.46, 35.09], [4.1, 0.87, 33.16], [-0.02, 1.46, 31.22], [4.1, 0.87, 29.29], [-0.02, 1.46, 27.36], [1.74, 2.04, 40.89], [3.49, 2.63, 38.96], [1.74, 2.04, 37.02], [3.49, 2.63, 35.09], [1.74, 2.04, 33.16], [3.49, 2.63, 31.22], [1.74, 2.04, 29.29], [3.49, 2.63, 27.36], [0.52, 5.56, 40.89], [2.34, 0.28, 38.96], [0.52, 5.56, 37.02], [2.34, 0.28, 35.09], [0.52, 5.56, 33.16], [2.34, 0.28, 31.22], [0.52, 5.56, 29.29], [2.34, 0.28, 27.36]], "relaxed_positions_A": [[0.39, 0.13, 7.11], [1.27, 1.53, 7.58], [2.29, 2.94, 7.51], [-0.01, 4.92, 8.59], [4.16, 1.53, 9.44], [1.53, 1.42, 9.52], [2.96, 0.13, 9.76], [2.9, 3.0, 9.32], [1.58, 4.51, 9.67], [4.21, 4.5, 9.54], [5.73, 1.48, 10.6], [2.9, 3.09, 11.48], [2.9, 5.74, 11.64], [4.35, 4.37, 11.64], [1.43, 4.39, 11.64], [5.79, 5.72, 11.73], [5.82, 3.07, 11.73], [2.92, 1.55, 12.68], [1.29, 4.42, 13.62], [4.47, 4.38, 13.62], [-0.04, 2.93, 13.72], [0.0, 0.0, 13.72], [4.5, 1.45, 13.82], [1.33, 1.48, 13.82], [2.88, 4.4, 14.76], [5.85, 0.12, 15.71], [-0.02, 2.81, 15.71], [1.45, 1.47, 15.81], [4.38, 1.47, 15.81], [2.92, 2.81, 15.91], [2.91, 0.12, 15.91], [-0.05, 4.4, 16.85], [4.26, 1.48, 17.79], [1.57, 1.45, 17.79], [2.93, 0.0, 17.89], [2.9, 2.93, 17.89], [1.54, 4.38, 17.99], [4.22, 4.42, 17.99], [-0.02, 1.47, 18.93], [2.88, 3.05, 19.88], [2.88, 5.74, 19.88], [4.35, 4.4, 19.98], [1.41, 4.4, 19.98], [-0.05, 5.74, 20.08], [5.81, 3.05, 20.08], [2.91, 1.47, 21.04], [1.26, 4.42, 21.93], [4.51, 4.39, 21.94], [5.83, 2.91, 22.08], [0.0, 0.03, 22.08], [4.49, 1.45, 22.19], [1.35, 1.48, 22.22], [2.88, 4.42, 22.91], [-0.02, 0.15, 24.06], [5.85, 2.82, 24.05], [1.48, 1.49, 24.25], [4.34, 1.48, 24.21], [2.9, 2.9, 24.2], [2.9, 0.04, 24.24], [-0.1, 4.43, 25.22], [1.48, 1.58, 26.29], [2.87, 4.37, 25.59], [4.38, 1.51, 26.07], [5.05, 2.93, 40.91], [0.94, 3.51, 38.98], [5.05, 2.93, 37.05], [0.94, 3.51, 35.12], [5.05, 2.93, 33.18], [0.92, 3.52, 31.25], [5.05, 2.91, 29.26], [0.99, 3.51, 27.36], [2.69, 4.1, 40.91], [4.44, 4.68, 38.98], [2.69, 4.1, 37.05], [4.44, 4.68, 35.12], [2.69, 4.1, 33.18], [4.45, 4.68, 31.24], [2.68, 4.09, 29.28], [4.46, 4.68, 27.43], [3.91, 0.58, 40.91], [-0.21, 1.17, 38.98], [3.91, 0.58, 37.05], [-0.21, 1.17, 35.12], [3.91, 0.58, 33.18], [-0.22, 1.16, 31.26], [3.9, 0.58, 29.32], [-0.2, 1.14, 27.4], [1.55, 1.75, 40.91], [3.3, 2.34, 38.98], [1.55, 1.75, 37.05], [3.3, 2.34, 35.12], [1.55, 1.75, 33.18], [3.32, 2.35, 31.26], [1.55, 1.75, 29.41], [3.23, 2.37, 27.34], [0.33, 5.27, 40.91], [2.15, -0.01, 38.98], [0.33, 5.27, 37.05], [2.15, -0.01, 35.12], [0.33, 5.27, 33.18], [2.15, -0.03, 31.27], [0.33, 5.27, 29.31], [2.12, -0.01, 27.38]], "largest_force_eV_per_A": 0.23}, "notes_on_the_results": {"warnings": ["The slab of ZnCr₂O₄ carries a field, by which its levels are put 0.14 eV higher at the interface than in its middle. The values are less sure for that.", "Alone, the slab of ZnCr₂O₄ has states deep in its gap, as a face that isn't fully reconstructed does. Its bare levels, the dipole and the work may therefore be far from a real surface's, and so may the line-up where the crystals hardly bond.", "The joined cell has rearranged, moving an atom of O in ZnCr₂O₄ by 3.0 Å, and another search could end elsewhere.", "The crystals have begun to react or mix, and the values include that. These atoms have lost at least half of their shortest bonds to their own crystal, and are bonded to the other: 1 O of ZnCr₂O₄ (from Cr to Fe) and 1 O of ZnCr₂O₄ (from Zn to Fe).", "Relaxation hadn't settled in the joined cell (0.23 eV/Å)."]}, "run_times": ["structure search with the learned potential PET-MAD and D3 (103 atoms): 266 s on 16 vCPUs (AMD EPYC).", "r²SCAN+rVV10 potentials and edges of a bulk crystal in our DFT code (14 atoms): 23 s on 16 vCPUs (AMD EPYC).", "HSE06 band edges of a bulk crystal in our DFT code (14 atoms): 87 s on 16 vCPUs (AMD EPYC).", "r²SCAN+rVV10 relaxation of a slab in our DFT code, 9 runs (40 to 103 atoms): 252 to 4,700 s each on 16 vCPUs (Intel Xeon).", "r²SCAN+rVV10 single point of a slab in our DFT code, 2 runs (103 atoms): 1,059 to 1,797 s each on 60 vCPUs (AMD EPYC, Intel Xeon).", "r²SCAN+rVV10 single point of a slab in our DFT code, 3 runs (40 to 63 atoms): 140 to 441 s each on 16 vCPUs (Intel Xeon)."]}